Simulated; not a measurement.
{"material": "amorphous Mg₆₄Si₃₆ oxynitride with 17% N", "family": "silicate, aluminate and oxynitride glasses", "design": {"Al": 0, "Mg": 64, "Sr": 0, "La": 0, "Y": 0, "Sc": 0, "Ta": 0, "Ti": 0, "nitrogen": 17}, "nominal_atomic_percent": {"Mg": 28.4, "Si": 15.97, "O": 46.17, "N": 9.46}, "method": "One small cell of this glass, which a learned potential quenched from the melt. r²SCAN in the DFT code relaxed the atoms without spin, in a cell whose volume the potential had set, and HSE06 was run on the result. A gap lies between a cell's highest filled and lowest empty levels at Γ, so tail and defect states count. The formation energy is from the elements' crystals and O₂ and N₂ molecules, with no correction. The quench is many orders of magnitude faster than any real melt's, and the glass has no hydrogen or pores, so a deposited film may be denser or lighter. This composition may crystallise, unmix or lose nitrogen when it is really melted.", "check_against_measurements": "None of these values has been checked against measurements.", "atoms_in_the_cell": {"Mg": 23, "N": 8, "O": 37, "Si": 13}, "shows_crystalline_order": false, "formation_energy_ev_per_atom": -2.543, "r2scan_gap_ev": 2.783, "hse06_gap_ev": 3.682, "relaxation": {"converged": true, "steps": 5, "energy_change_ev": -0.099, "largest_force_left_ev_per_angstrom": 0.053}, "structure_from_the_learned_potential": {"cubic_cell_side_angstrom": 9.854, "positions_angstrom": {"Mg": [[5.577, 8.001, 2.754], [5.234, 3.106, 3.816], [4.875, 2.784, 9.144], [8.588, 0.704, 9.44], [2.736, 9.413, 6.231], [8.583, 3.457, 1.578], [7.652, 7.322, 7.396], [7.936, 4.638, 4.21], [5.424, 5.866, 8.94], [5.776, 9.788, 8.352], [6.928, 7.881, 0.323], [2.838, 2.871, 6.26], [0.09, 2.885, 8.406], [5.282, 7.685, 5.501], [2.706, 5.264, 4.429], [8.614, 0.304, 6.384], [0.073, 7.111, 2.369], [8.178, 0.939, 3.494], [3.692, 0.858, 2.029], [2.781, 5.137, 1.323], [1.316, 7.414, 8.957], [7.297, 2.905, 6.865], [0.927, 0.187, 3.637]], "N": [[0.738, 1.382, 9.657], [9.171, 8.925, 3.179], [9.119, 3.894, 5.954], [1.204, 6.065, 5.593], [3.22, 1.855, 0.198], [9.698, 6.146, 7.743], [3.711, 8.63, 1.929], [8.828, 8.087, 5.896]], "O": [[1.399, 8.325, 7.165], [1.373, 3.792, 1.273], [7.384, 6.292, 9.1], [2.368, 8.968, 4.308], [9.821, 1.268, 5.024], [2.945, 6.668, 0.01], [4.809, 9.357, 6.314], [5.718, 4.142, 7.842], [8.602, 6.361, 3.647], [3.89, 4.601, 5.91], [7.599, 8.986, 8.549], [6.618, 9.237, 1.65], [6.357, 4.083, 5.285], [1.983, 6.621, 2.745], [1.829, 1.375, 2.419], [2.546, 1.137, 7.405], [4.21, 4.619, 2.861], [9.722, 6.749, 0.446], [8.542, 1.693, 7.759], [6.706, 8.071, 4.311], [6.946, 1.011, 5.204], [4.871, 4.489, 0.419], [8.893, 4.183, 9.594], [5.904, 6.513, 1.578], [5.974, 1.278, 9.778], [5.653, 1.652, 7.317], [9.028, 3.094, 3.447], [1.663, 3.377, 4.715], [6.791, 4.154, 2.45], [5.046, 8.096, 9.293], [5.461, 1.566, 2.54], [8.016, 1.54, 1.476], [1.488, 3.889, 7.485], [4.283, 1.832, 5.055], [5.827, 6.384, 6.776], [4.121, 7.101, 4.122], [2.565, 9.115, 9.352]], "Si": [[5.417, 0.994, 5.854], [0.11, 2.914, 4.791], [1.693, 2.233, 1.024], [3.651, 8.122, 0.302], [5.504, 4.964, 1.86], [2.959, 7.851, 3.264], [2.269, 0.894, 8.995], [8.931, 5.76, 9.247], [8.329, 7.896, 4.233], [5.395, 4.818, 6.397], [0.41, 7.294, 6.388], [6.47, 0.974, 1.409], [0.527, 4.875, 6.597]]}}, "structure_relaxed_by_dft": {"cubic_cell_side_angstrom": 9.854, "positions_angstrom": {"Mg": [[5.575, 7.99, 2.746], [5.233, 3.107, 3.812], [4.913, 2.775, 9.143], [8.6, 0.692, 9.435], [2.728, 9.411, 6.228], [8.543, 3.444, 1.592], [7.669, 7.32, 7.403], [7.951, 4.655, 4.236], [5.438, 5.852, 8.968], [5.791, 9.785, 8.362], [6.941, 7.879, 0.329], [2.82, 2.881, 6.26], [0.087, 2.888, 8.417], [5.299, 7.697, 5.482], [2.69, 5.27, 4.445], [8.666, 0.313, 6.383], [0.071, 7.128, 2.376], [8.215, 0.951, 3.527], [3.679, 0.844, 2.043], [2.747, 5.14, 1.354], [1.319, 7.383, 8.941], [7.324, 2.896, 6.845], [0.931, 0.193, 3.608]], "N": [[0.745, 1.37, 9.658], [9.181, 8.94, 3.176], [9.126, 3.897, 5.95], [1.197, 6.074, 5.591], [3.24, 1.84, 0.185], [9.681, 6.134, 7.746], [3.698, 8.621, 1.925], [8.82, 8.095, 5.888]], "O": [[1.36, 8.346, 7.172], [1.378, 3.776, 1.234], [7.378, 6.286, 9.114], [2.351, 8.957, 4.309], [9.838, 1.275, 5.01], [2.937, 6.651, 0.022], [4.814, 9.361, 6.307], [5.736, 4.153, 7.84], [8.589, 6.377, 3.633], [3.886, 4.608, 5.929], [7.613, 8.971, 8.571], [6.586, 9.237, 1.636], [6.35, 4.081, 5.286], [1.977, 6.611, 2.762], [1.836, 1.387, 2.408], [2.533, 1.133, 7.392], [4.203, 4.625, 2.862], [9.708, 6.763, 0.446], [8.545, 1.686, 7.759], [6.709, 8.106, 4.291], [6.942, 1.036, 5.213], [4.863, 4.466, 0.428], [8.888, 4.185, 9.617], [5.891, 6.502, 1.573], [6.033, 1.285, 9.764], [5.634, 1.661, 7.32], [9.031, 3.096, 3.451], [1.672, 3.372, 4.699], [6.767, 4.147, 2.466], [5.04, 8.094, 9.298], [5.453, 1.575, 2.525], [7.999, 1.529, 1.514], [1.485, 3.891, 7.484], [4.281, 1.827, 5.047], [5.851, 6.386, 6.746], [4.131, 7.109, 4.111], [2.56, 9.097, 9.331]], "Si": [[5.414, 1.008, 5.86], [0.119, 2.923, 4.792], [1.719, 2.224, 1.007], [3.636, 8.109, 0.3], [5.493, 4.958, 1.857], [2.95, 7.842, 3.268], [2.272, 0.885, 8.987], [8.925, 5.758, 9.259], [8.335, 7.91, 4.22], [5.398, 4.818, 6.395], [0.394, 7.298, 6.391], [6.461, 0.972, 1.411], [0.523, 4.889, 6.608]]}}, "run_times": ["a learned potential's quench at 7 K/ps in LAMMPS, 4 melts to a run, 4 runs (401 atoms): 4,801 to 5,600 s each on 4 vCPUs (AMD EPYC).", "a learned potential's quench of 6 small cells in LAMMPS (81 atoms): 286 s on 4 vCPUs (AMD EPYC).", "r²SCAN relaxation, 6 runs (77 to 81 atoms): 21 to 33 s each on 16 vCPUs (AMD EPYC).", "r²SCAN single point, 6 runs (77 to 81 atoms): 7 to 28 s each on 16 vCPUs (AMD EPYC, Intel Xeon).", "HSE06 single point, 6 runs (77 to 81 atoms): 14 to 37 s each on 16 vCPUs (AMD EPYC, Intel Xeon)."]}